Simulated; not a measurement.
{"formula": "La3Si2O8F", "space_group": "C2/c", "property": "effective masses", "method": {"name": "r²SCAN without spin–orbit coupling or phonons, as the bare bands' conductivity masses, averaged over each edge's carriers at 300 K", "program": "The DFT code and BoltzTraP2 26.3.1"}, "notes": ["A carrier's mass is the harmonic mean over directions.", "The distance to the next band is the least at one k-point, among the states within 0.1 eV of the edge.", "A density-of-states mass gives the effective density of states at 300 K, and can lie under the conductivity mass where a band isn't parabolic.", "The remaining notes are on the crystal's structure and ground state.", "The gap in r²SCAN is typically 20 to 30% too narrow, by our tests."], "caution": "Some of these results are doubtful; see the notes after them.", "values": {"electron_mass_mₑ": 5.3, "electron_masses_by_direction_mₑ": {"at 7° from the normal to the bc plane": 3.6, "at 7° from c": 5.3, "along b": 9.9}, "electron_density_of_states_mass_mₑ": 3.3, "effective_density_of_conduction_states_at_300_K_per_cm3": 1.5e+20, "conduction_bottom_at": "Γ", "distance_to_the_next_conduction_band_eV": 0.02, "hole_mass_mₑ": 2.8, "hole_masses_by_direction_mₑ": {"at 23° from [101]": 1.9, "along b": 2.4, "along [10−1]": 9.9}, "hole_density_of_states_mass_mₑ": 4.5, "effective_density_of_valence_states_at_300_K_per_cm3": 2.4e+20, "valence_top_at": "Γ", "distance_to_the_next_valence_band_eV": 0.0}, "structure": {"cell": {"a": 13.659, "b": 6.514, "c": 8.976, "beta": 96.99}, "sites": [["La", "4e", 0, 0.1039, 0.25], ["La", "8f", 0.1722, 0.4005, 0.6785], ["Si", "8f", 0.1595, 0.046, 0.0237], ["O", "8f", 0.0763, 0.1318, 0.5392], ["O", "8f", 0.1422, 0.2355, 0.1349], ["O", "8f", 0.1526, 0.1022, 0.8469], ["O", "8f", 0.2328, 0.443, 0.4223], ["F", "4e", 0, 0.4911, 0.25]], "relaxed_in": "r²SCAN", "starting_structure": "a guess, made by putting other elements into another crystal's structure, and relaxing or resizing it with learned potentials"}, "ground_state": {"method": "r²SCAN", "program": "dft", "energy_above_hull_meV_per_atom": 0, "magnetic_order": "none"}, "notes_on_the_results": {"on_the_method": {"known_error": "We have no test on bands as narrow as its electrons', whose masses depend strongly on the functional, and whose real carriers often hop as small polarons, while in our tests the holes' masses of nine semiconductors were 13% off HSE06's."}}, "run_times": {"this_property": ["r²SCAN single point with band energies, 5 runs (28 atoms, 30 k-points): from 15 s (bands at 50 k-points) to 55 s (bands at 320 k-points) on 16 vCPUs (AMD EPYC), summing to 3.2 min.", "BoltzTraP2, band interpolation and Boltzmann transport (28 atoms, 36 bands, 499 irreducible k-points): 12 s on 4 vCPUs (Intel Xeon).", "Together these used 52 vCPU-minutes."]}}